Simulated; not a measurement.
{"formula": "CeReH9", "space_group": "P6_3/mmc", "property": "a calculation that gave no result", "of": {"calculation": "magnetocrystalline anisotropy", "settings": {"functional": "r2SCAN", "self-consistent": false}}, "method": {"name": "magnetocrystalline anisotropy, for the crystal as relaxed in r²SCAN", "program": "dft"}, "notes": ["The remaining notes are on the crystal's structure and ground state.", "r²SCAN leaves the 4f electron of trivalent Ce at the Fermi level, which can make an insulator a metal. A partly filled 4f shell has several states in r²SCAN, and a calculation can end in one that is up to 0.1 eV per atom above the lowest.", "r²SCAN can give a metal moments that are too large, or that the real one lacks, and can choose the wrong order."], "structure": {"cell": {"a": 4.938, "c": 8.862}, "sites": [["Ce", "2a", 0, 0, 0], ["Re", "2c", "1/3", "2/3", 0.25], ["H", "6h", 0.1353, 0.2706, 0.25], ["H", "12k", 0.4751, 0.9502, 0.1141]], "relaxed_in": "r²SCAN", "starting_structure": "a guess, made by putting other elements into another crystal's structure, and relaxing or resizing it with learned potentials"}, "ground_state": {"method": "r²SCAN", "program": "dft", "energy_above_hull_meV_per_atom": 0, "magnetic_order": "ferromagnetic"}, "notes_on_the_results": {"notes": ["The anisotropy is not settled, since the spins' response to spin–orbit coupling could not be solved."]}, "run_times": {"this_calculation": ["r²SCAN single point with force-theorem magnetic anisotropy, stopped by an error (22 atoms, 320 k-points, spin-polarised): 16 s on 16 vCPUs (AMD EPYC)."]}}